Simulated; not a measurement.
{"formula": "AgSb5O13", "space_group": "Cmcm", "property": "lattice thermal conductivity", "of": {"temperature_K": 300}, "method": {"name": "the phonons' Boltzmann equation with three-phonon, four-phonon and isotope scattering, and wave-like tunnelling between branches, on forces from r²SCAN", "program": "The DFT code, phono3py 4.13 and FourPhonon 1.3, with our own scripts for the force constants", "known_error": "In our test of r²SCAN near 300 K on 44 crystals that are bonded in three dimensions, it lay typically 13% above single crystals' measured values and 50% above polycrystals', and one in ten was off by a factor of 2."}, "notes": ["The crystal is taken as perfectly ordered, and any mixing of its elements on one kind of site, as in a solid solution, would usually lower the conductivity, and greatly if their masses differ widely.", "The conductivity is a mean over directions, for the perfect lattice as it is at 0 K, whether or not that survives to this temperature.", "The force constants were fitted to the forces in 38 randomly displaced supercells, with Born charges found by perturbation theory with r²SCAN.", "The strongest bonds set the cubic forces' share, which says little of a loosely held atom.", "The carriers' medians are weighted by the heat that each mode carries, and that of the free path needn't be the product of the other two. These medians follow whichever modes still carry the heat, so more scattering can raise them.", "Branches are counted from the lowest at each wavevector.", "The phonons' mesh has 150 wavevectors, and a listed mode's share of the heat is that of all its equivalent wavevectors together. The modes nearest Γ also stand for the longer waves that the mesh misses, so their shares, and those of the lowest frequencies, depend on the mesh. The four-phonon rates are sampled at random, so the lifetime and share of a mode that is scattered mostly that way can be far off.", "Tunnelling between branches is in the conductivity, and is left out of the shares of the heat and of the medians.", "An element's sites are numbered in the order in which the structure lists them.", "Wavevectors q are in the reciprocal axes of the conventional cell.", "The values leave out spin–orbit coupling.", "The remaining notes are on the crystal's structure and ground state.", "r²SCAN puts Cu's and Ag's filled d levels too high, so such a compound's gap is typically 0.8 to 1.5 eV too narrow, and can close.", "With spin–orbit coupling a gap in r²SCAN is usually too narrow, so it needn't be nearer the real one than the gap without."], "caution": "The crystal's structure or ground state is in some doubt; see the notes after the results.", "structure": {"cell": {"a": 6.605, "b": 8.915, "c": 16.584}, "sites": [["Ag", "4c", 0, 0.1311, 0.25], ["Sb", "4a", 0, 0, 0], ["Sb", "8f", 0, 0.232, 0.6395], ["Sb", "8f", 0, 0.3853, 0.0794], ["O", "4c", 0, 0.8266, 0.25], ["O", "8e", 0.3105, 0, 0], ["O", "8f", 0, 0.0138, 0.6148], ["O", "8f", 0, 0.2261, 0.5103], ["O", "8f", 0, 0.4466, 0.6526], ["O", "16h", 0.2023, 0.27, 0.1352]], "relaxed_in": "r²SCAN", "starting_structure": "a guess, made by putting other elements into another crystal's structure, and relaxing or resizing it with learned potentials"}, "values": {"conductivity_W_per_m_K": 3.1, "conductivity_by_axis_W_per_m_K": {"a": 4.1, "b": 3.0, "c": 2.2}, "isotopically_pure_conductivity_W_per_m_K": 3.1, "conductivity_in_100_nm_grains_W_per_m_K": 2.7, "conductivity_by_axis_within_one_100_nm_grain_W_per_m_K": {"a": 3.6, "b": 2.7, "c": 1.8}, "frequency_below_which_heat_is_carried_in_100_nm_grains_cm-1": {"50%": 110, "90%": 289}, "percent_of_heat_by_the_lowest_three_branches_in_100_nm_grains": 11, "lattice_thermal_diffusivity_mm2_per_s": 1.3, "isochoric_heat_capacity_MJ_per_m3_K": 2.38, "heat_carriers": {"median_free_path_nm": 8.4, "median_speed_km_per_s": 2.3, "median_lifetime_ps": 3.4, "percent_of_heat_capacity_that_carries_half_the_heat": 2.7}, "frequency_below_which_heat_is_carried_cm-1": {"50%": 102, "90%": 267}, "percent_of_heat_by_frequency_cm-1": {"0 to 50": 21, "50 to 100": 26, "100 to 150": 26, "150 to 200": 12, "200 to 250": 4, "250 to 300": 3, "300 to 350": 2, "350 to 400": 2, "over 400": 4}, "percent_of_heat_by_branch": {"1": 4, "2": 3, "3": 7, "4": 3, "5": 4, "6": 2, "7 to 114": 77}, "modes_that_carry_the_most_heat": [{"branch": 7, "at": "q = (0, 0, 1/3)", "equivalent_wavevectors": 2, "frequency_cm-1": 39, "speed_km_per_s": 5.3, "lifetime_ps": 18, "percent_of_heat": 3.3}, {"branch": 3, "at": "q = (0, 1/5, 1/3)", "equivalent_wavevectors": 4, "frequency_cm-1": 33, "speed_km_per_s": 3.0, "lifetime_ps": 30, "percent_of_heat": 3.3}, {"branch": 9, "at": "q = (1/5, 0, 0)", "equivalent_wavevectors": 2, "frequency_cm-1": 78, "speed_km_per_s": 6.6, "lifetime_ps": 5.0, "percent_of_heat": 2.2}, {"branch": 9, "at": "q = (1/5, 0, 1/3)", "equivalent_wavevectors": 4, "frequency_cm-1": 79, "speed_km_per_s": 6.4, "lifetime_ps": 3.0, "percent_of_heat": 1.9}, {"branch": 1, "at": "q = (0, 0, 1/3)", "equivalent_wavevectors": 2, "frequency_cm-1": 13, "speed_km_per_s": 1.9, "lifetime_ps": 73, "percent_of_heat": 1.8}, {"branch": 3, "at": "q = (1/5, 1/5, 1/3)", "equivalent_wavevectors": 8, "frequency_cm-1": 40, "speed_km_per_s": 2.5, "lifetime_ps": 9.5, "percent_of_heat": 1.5}, {"branch": 1, "at": "q = (1/5, 0, 0)", "equivalent_wavevectors": 2, "frequency_cm-1": 25, "speed_km_per_s": 3.0, "lifetime_ps": 14, "percent_of_heat": 1.3}, {"branch": 11, "at": "q = (1/5, 1/5, 1/3)", "equivalent_wavevectors": 8, "frequency_cm-1": 85, "speed_km_per_s": 5.0, "lifetime_ps": 1.8, "percent_of_heat": 1.1}], "heat_capacity_weighted_anharmonic_linewidth_percent_of_frequency": 1.9, "cubic_forces_at_classical_thermal_displacements_percent_of_harmonic": 14, "four_phonon_percent_of_heat_carrying_phonons_scattering": 17, "tunnelling_percent_of_conductivity": 14}, "ground_state": {"method": "r²SCAN", "program": "dft", "energy_above_hull_meV_per_atom": 0, "magnetic_order": "none"}, "notes_on_the_results": {"notes": ["The conductivity would be 27% higher without four-phonon scattering, and 1% lower in the relaxation-time approximation.", "Our own correction for the longest sound waves, which phono3py's mesh samples poorly, gives 8% of the conductivity.", "The grains' walls are taken to scatter every phonon. The conductivity in grains includes 0.43 W/(m K) of tunnelling, which was calculated again with the walls' scattering added to the modes' widths. The values by axis within one grain include tunnelling.", "Tunnelling isn't calculated again for the mean values without four-phonon scattering and with one isotope of each element, but is held at 0.42 W/(m K).", "By the fitted force constants, the lowest optical mode at Γ is 32 cm⁻¹, moving the atoms mostly along a, with 98% of its kinetic energy on Ag; and the lowest mode of the waves that double the cell, at q = (0, 0, 1/2), is 19 cm⁻¹, moving the atoms mostly along a, with 59% of its kinetic energy on Sb (24% on Sb3 and 23% on Sb2), 22% on O and 19% on Ag. Under 40 cm⁻¹ the fit can be off by tens of cm⁻¹, and can hide a weak instability. A mode can be low because its atoms are heavy, so these shares needn't show which atom is held most loosely.", "A separate calculation of its harmonic spectrum, by frozen waves, found no imaginary mode at its own wavevectors.", "The remaining notes are on the crystal's structure and ground state.", "The ground state's band edges weren't searched for again with spin–orbit coupling, so its gap with that may be too wide."]}, "run_times": {"this_property": ["Drawing of randomly displaced supercells: 3 s on 4 vCPUs (Intel Xeon).", "r²SCAN single point, 42 runs: from 17 s (114 atoms, 4 k-points) to 2.5 min (190 atoms, 12 k-points) on 16 vCPUs, summing to 29 min.", "r²SCAN DFPT permittivity and Born charges with their ground state (38 atoms, 48 k-points, further k-points of its own for the field's response): 3.1 min on 16 vCPUs (AMD EPYC).", "phono3py and FourPhonon, phonon Boltzmann transport with three-phonon scattering and randomly sampled four-phonon processes, after a fit of force constants to given forces (38 atoms, 150 three-phonon q-points): 9.3 min on 16 vCPUs (AMD EPYC).", "Together these used 11 vCPU-hours."]}}